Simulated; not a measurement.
{"series": "Paramagnetic pairs with N on a site of O in crystalline InGaZnO₄, with Ga and Zn ordered in rows, at the charge +1", "what_changes": "its partner (a small v is a vacancy)", "about": "These values are gathered from the members' own records, and the series may have further members that aren't given here. A pair of members is compared in the methods that have both. The methods disagree on it if two put it in opposite orders, each by more than any stated margin, and it's otherwise too close to tell if one is within that margin. Signs are counted likewise. A percentage is null where the mean size is within the margin. Agreement between methods doesn't show that they're right.", "quantities": [{"quantity": "the principal hyperfine coupling of ⁶⁹Ga, for the shell and along the axis where it's largest in HSE06, in MHz", "methods_and_checks": ["These are calculated by DFT in VASP, in HSE06, a dielectric-dependent PBE0, r²SCAN and PBEsol, all at HSE06's static structure, with no spin–orbit coupling. Even in the hybrids, a small isotropic part can be off by tens of per cent or more for that reason, as each record's tests on radicals show. Each cell has one k-point. For the same spin density a coupling goes as 1/S. Against measured couplings, HSE06's median error in size was 7% for nuclei other than transition-metal guests' own, which passed our check, and 39% for those, which missed it: d³ and d⁵ ions were too small, and the d⁷ and d⁸ ions of Co, Ni and Cu too large."], "members": [{"member": "Al_Zn, S = 1/2", "note": "on site 3 of O's 4 kinds (2 Ga and 2 Zn at a mean 2.03 Å in the crystal)", "HSE06": -113.0, "DD-PBE0": -112.0, "r²SCAN": -116.0, "PBEsol": -102.0}, {"member": "F_O, S = 1/2", "note": "on site 3 of O's 4 kinds (2 Ga and 2 Zn at a mean 2.03 Å in the crystal) and site 4 of O's 4 kinds (3 In and 1 Zn at a mean 2.12 Å in the crystal)", "HSE06": -126.0, "DD-PBE0": -126.0, "r²SCAN": -130.0, "PBEsol": -115.0}, {"member": "Ga_Zn, S = 1/2", "note": "on site 3 of O's 4 kinds (2 Ga and 2 Zn at a mean 2.03 Å in the crystal)", "HSE06": -125.0, "DD-PBE0": -125.0, "r²SCAN": -129.0, "PBEsol": -111.0}, {"member": "Li_Zn, S = 1/2", "note": "on site 3 of O's 4 kinds (2 Ga and 2 Zn at a mean 2.03 Å in the crystal); never the lowest charge", "HSE06": -60.3, "DD-PBE0": -60.0, "r²SCAN": -68.4, "PBEsol": -52.5}, {"member": "N_O, S = 1/2", "note": "on site 1 of O's 4 kinds (2 Ga and 2 Zn at a mean 1.99 Å in the crystal) and site 1 of O's 4 kinds (2 Ga and 2 Zn at a mean 1.99 Å in the crystal)", "HSE06": -60.8, "DD-PBE0": -60.5, "r²SCAN": -66.7, "PBEsol": -55.1}, {"member": "Si_Ga, S = 1/2", "note": "on site 3 of O's 4 kinds (2 Ga and 2 Zn at a mean 2.03 Å in the crystal)", "HSE06": -104.0, "DD-PBE0": -104.0, "r²SCAN": -107.0, "PBEsol": -91.8}, {"member": "Sn_Ga, S = 1/2", "note": "on site 3 of O's 4 kinds (2 Ga and 2 Zn at a mean 2.03 Å in the crystal)", "HSE06": -104.0, "DD-PBE0": -103.0, "r²SCAN": -104.0, "PBEsol": -89.8}, {"member": "W_In, S = 1/2", "note": "on site 1 of In's 2 kinds (6 O at a mean 2.19 Å in the crystal) and site 2 of O's 4 kinds (1 Ga and 3 In at a mean 2.15 Å in the crystal); its one k-point may be rough; the PAW file's error in its metal's a is large. In PBEsol this coupling differs between the one k-point and a mesh by 76% of the larger.", "HSE06": 3.56, "DD-PBE0": 3.46, "r²SCAN": 4.95, "PBEsol": 1.89}, {"member": "Zn_Ga, S = 1/2", "note": "on site 1 of O's 4 kinds (2 Ga and 2 Zn at a mean 1.99 Å in the crystal); never the lowest charge", "HSE06": -77.8, "DD-PBE0": -77.4, "r²SCAN": -84.5, "PBEsol": -66.6}, {"member": "v_In, S = 1/2", "note": "on site 2 of In's 2 kinds (6 O at a mean 2.19 Å in the crystal) and site 2 of O's 4 kinds (1 Ga and 3 In at a mean 2.15 Å in the crystal)", "HSE06": 26.3, "DD-PBE0": 26.4, "r²SCAN": 32.6, "PBEsol": 41.3}], "agreement": {"margin": 1.0, "all methods": {"on_each_member's_sign": {"agree": 10, "disagree": 0}, "on_each_pair's_order": {"agree": 42, "disagree": 1, "too_close_to_tell": 2}}, "DD-PBE0 against HSE06": {"on_each_member's_sign": {"agree": 10, "disagree": 0}, "on_each_pair's_order": {"agree": 42, "disagree": 0, "too_close_to_tell": 3}, "mean_difference": 0.3, "mean_absolute_difference_as_percent_of_the_mean_size": 0.4, "mean_absolute_difference_in_changes_between_members_as_percent_of_their_mean_size": 0.7}, "r²SCAN against HSE06": {"on_each_member's_sign": {"agree": 10, "disagree": 0}, "on_each_pair's_order": {"agree": 42, "disagree": 0, "too_close_to_tell": 3}, "mean_difference": -2.7, "mean_absolute_difference_as_percent_of_the_mean_size": 5.3, "mean_absolute_difference_in_changes_between_members_as_percent_of_their_mean_size": 8.2}, "PBEsol against HSE06": {"on_each_member's_sign": {"agree": 10, "disagree": 0}, "on_each_pair's_order": {"agree": 42, "disagree": 0, "too_close_to_tell": 3}, "mean_difference": 10.0, "mean_absolute_difference_as_percent_of_the_mean_size": 13.0, "mean_absolute_difference_in_changes_between_members_as_percent_of_their_mean_size": 9.1}}}, {"quantity": "the principal hyperfine coupling of ¹¹⁵In, for the shell and along the axis where it's largest in HSE06, in MHz", "methods_and_checks": ["These are calculated by DFT in VASP, in HSE06, a dielectric-dependent PBE0, r²SCAN and PBEsol, all at HSE06's static structure, with no spin–orbit coupling. Even in the hybrids, a small isotropic part can be off by tens of per cent or more for that reason, as each record's tests on radicals show. Each cell has one k-point. For the same spin density a coupling goes as 1/S. Against measured couplings, HSE06's median error in size was 7% for nuclei other than transition-metal guests' own, which passed our check, and 39% for those, which missed it: d³ and d⁵ ions were too small, and the d⁷ and d⁸ ions of Co, Ni and Cu too large."], "members": [{"member": "Al_Zn, S = 1/2", "note": "on site 3 of O's 4 kinds (2 Ga and 2 Zn at a mean 2.03 Å in the crystal)", "HSE06": -21.2, "DD-PBE0": -20.8, "r²SCAN": -16.4, "PBEsol": -4.65}, {"member": "F_O, S = 1/2", "note": "on site 3 of O's 4 kinds (2 Ga and 2 Zn at a mean 2.03 Å in the crystal) and site 4 of O's 4 kinds (3 In and 1 Zn at a mean 2.12 Å in the crystal)", "HSE06": -27.6, "DD-PBE0": -27.2, "r²SCAN": -26.7, "PBEsol": -21.6}, {"member": "Ga_Zn, S = 1/2", "note": "on site 3 of O's 4 kinds (2 Ga and 2 Zn at a mean 2.03 Å in the crystal)", "HSE06": -22.8, "DD-PBE0": -22.3, "r²SCAN": -18.1, "PBEsol": -9.89}, {"member": "Li_Zn, S = 1/2", "note": "on site 3 of O's 4 kinds (2 Ga and 2 Zn at a mean 2.03 Å in the crystal); never the lowest charge", "HSE06": -33.8, "DD-PBE0": -33.1, "r²SCAN": -41.0, "PBEsol": -36.0}, {"member": "N_O, S = 1/2", "note": "on site 1 of O's 4 kinds (2 Ga and 2 Zn at a mean 1.99 Å in the crystal) and site 1 of O's 4 kinds (2 Ga and 2 Zn at a mean 1.99 Å in the crystal). In PBEsol this coupling differs between the one k-point and a mesh by 10% of the larger.", "HSE06": 1.71, "DD-PBE0": 1.7, "r²SCAN": 2.66, "PBEsol": 4.69}, {"member": "Si_Ga, S = 1/2", "note": "on site 3 of O's 4 kinds (2 Ga and 2 Zn at a mean 2.03 Å in the crystal)", "HSE06": -14.2, "DD-PBE0": -13.9, "r²SCAN": -11.4, "PBEsol": -8.59}, {"member": "Sn_Ga, S = 1/2", "note": "on site 3 of O's 4 kinds (2 Ga and 2 Zn at a mean 2.03 Å in the crystal)", "HSE06": -20.5, "DD-PBE0": -20.1, "r²SCAN": -19.0, "PBEsol": -17.0}, {"member": "W_In, S = 1/2", "note": "on site 1 of In's 2 kinds (6 O at a mean 2.19 Å in the crystal) and site 2 of O's 4 kinds (1 Ga and 3 In at a mean 2.15 Å in the crystal); its one k-point may be rough; the PAW file's error in its metal's a is large", "HSE06": 540.0, "DD-PBE0": 536.0, "r²SCAN": 703.0, "PBEsol": 933.0}, {"member": "Zn_Ga, S = 1/2", "note": "on site 1 of O's 4 kinds (2 Ga and 2 Zn at a mean 1.99 Å in the crystal); never the lowest charge", "HSE06": -39.5, "DD-PBE0": -38.8, "r²SCAN": -45.8, "PBEsol": -39.7}, {"member": "v_In, S = 1/2", "note": "on site 2 of In's 2 kinds (6 O at a mean 2.19 Å in the crystal) and site 2 of O's 4 kinds (1 Ga and 3 In at a mean 2.15 Å in the crystal)", "HSE06": 100.0, "DD-PBE0": 98.8, "r²SCAN": 135.0, "PBEsol": 200.0}], "agreement": {"margin": 1.0, "all methods": {"on_each_member's_sign": {"agree": 10, "disagree": 0}, "on_each_pair's_order": {"agree": 42, "disagree": 2, "too_close_to_tell": 1}}, "DD-PBE0 against HSE06": {"on_each_member's_sign": {"agree": 10, "disagree": 0}, "on_each_pair's_order": {"agree": 44, "disagree": 0, "too_close_to_tell": 1}, "mean_difference": -0.181, "mean_absolute_difference_as_percent_of_the_mean_size": 1.0, "mean_absolute_difference_in_changes_between_members_as_percent_of_their_mean_size": 0.9}, "r²SCAN against HSE06": {"on_each_member's_sign": {"agree": 10, "disagree": 0}, "on_each_pair's_order": {"agree": 43, "disagree": 0, "too_close_to_tell": 2}, "mean_difference": 20.0, "mean_absolute_difference_as_percent_of_the_mean_size": 27.7, "mean_absolute_difference_in_changes_between_members_as_percent_of_their_mean_size": 29.3}, "PBEsol against HSE06": {"on_each_member's_sign": {"agree": 10, "disagree": 0}, "on_each_pair's_order": {"agree": 42, "disagree": 2, "too_close_to_tell": 1}, "mean_difference": 53.8, "mean_absolute_difference_as_percent_of_the_mean_size": 66.1, "mean_absolute_difference_in_changes_between_members_as_percent_of_their_mean_size": 68.8}}}, {"quantity": "the principal hyperfine coupling of ¹⁷O, for the shell and along the axis where it's largest in HSE06, in MHz", "methods_and_checks": ["These are calculated by DFT in VASP, in HSE06, a dielectric-dependent PBE0, r²SCAN and PBEsol, all at HSE06's static structure, with no spin–orbit coupling. Even in the hybrids, a small isotropic part can be off by tens of per cent or more for that reason, as each record's tests on radicals show. Each cell has one k-point. For the same spin density a coupling goes as 1/S. Against measured couplings, HSE06's median error in size was 7% for nuclei other than transition-metal guests' own, which passed our check, and 39% for those, which missed it: d³ and d⁵ ions were too small, and the d⁷ and d⁸ ions of Co, Ni and Cu too large."], "members": [{"member": "Al_Zn, S = 1/2", "note": "on site 3 of O's 4 kinds (2 Ga and 2 Zn at a mean 2.03 Å in the crystal)", "HSE06": -24.4, "DD-PBE0": -24.4, "r²SCAN": -25.9, "PBEsol": -24.7}, {"member": "F_O, S = 1/2", "note": "on site 3 of O's 4 kinds (2 Ga and 2 Zn at a mean 2.03 Å in the crystal) and site 4 of O's 4 kinds (3 In and 1 Zn at a mean 2.12 Å in the crystal)", "HSE06": -25.8, "DD-PBE0": -25.8, "r²SCAN": -27.3, "PBEsol": -25.5}, {"member": "Ga_Zn, S = 1/2", "note": "on site 3 of O's 4 kinds (2 Ga and 2 Zn at a mean 2.03 Å in the crystal)", "HSE06": -22.4, "DD-PBE0": -22.3, "r²SCAN": -22.4, "PBEsol": -21.9}, {"member": "Li_Zn, S = 1/2", "note": "on site 3 of O's 4 kinds (2 Ga and 2 Zn at a mean 2.03 Å in the crystal); never the lowest charge", "HSE06": -162.0, "DD-PBE0": -162.0, "r²SCAN": -170.0, "PBEsol": -128.0}, {"member": "N_O, S = 1/2", "note": "on site 1 of O's 4 kinds (2 Ga and 2 Zn at a mean 1.99 Å in the crystal) and site 1 of O's 4 kinds (2 Ga and 2 Zn at a mean 1.99 Å in the crystal)", "HSE06": -5.88, "DD-PBE0": -5.86, "r²SCAN": -7.03, "PBEsol": -6.81}, {"member": "Si_Ga, S = 1/2", "note": "on site 3 of O's 4 kinds (2 Ga and 2 Zn at a mean 2.03 Å in the crystal)", "HSE06": -52.2, "DD-PBE0": -52.1, "r²SCAN": -56.1, "PBEsol": -52.6}, {"member": "Sn_Ga, S = 1/2", "note": "on site 3 of O's 4 kinds (2 Ga and 2 Zn at a mean 2.03 Å in the crystal)", "HSE06": -34.4, "DD-PBE0": -34.3, "r²SCAN": -37.0, "PBEsol": -34.3}, {"member": "W_In, S = 1/2", "note": "on site 1 of In's 2 kinds (6 O at a mean 2.19 Å in the crystal) and site 2 of O's 4 kinds (1 Ga and 3 In at a mean 2.15 Å in the crystal); its one k-point may be rough; the PAW file's error in its metal's a is large", "HSE06": -15.9, "DD-PBE0": -16.0, "r²SCAN": -24.2, "PBEsol": -27.4}, {"member": "Zn_Ga, S = 1/2", "note": "on site 1 of O's 4 kinds (2 Ga and 2 Zn at a mean 1.99 Å in the crystal); never the lowest charge", "HSE06": -152.0, "DD-PBE0": -151.0, "r²SCAN": -159.0, "PBEsol": -122.0}, {"member": "v_In, S = 1/2", "note": "on site 2 of In's 2 kinds (6 O at a mean 2.19 Å in the crystal) and site 2 of O's 4 kinds (1 Ga and 3 In at a mean 2.15 Å in the crystal)", "HSE06": -70.4, "DD-PBE0": -70.1, "r²SCAN": -79.2, "PBEsol": -61.4}], "agreement": {"margin": 1.0, "all methods": {"on_each_member's_sign": {"agree": 10, "disagree": 0}, "on_each_pair's_order": {"agree": 41, "disagree": 3, "too_close_to_tell": 1}}, "DD-PBE0 against HSE06": {"on_each_member's_sign": {"agree": 10, "disagree": 0}, "on_each_pair's_order": {"agree": 45, "disagree": 0}, "mean_difference": 0.152, "mean_absolute_difference_as_percent_of_the_mean_size": 0.3, "mean_absolute_difference_in_changes_between_members_as_percent_of_their_mean_size": 0.5}, "r²SCAN against HSE06": {"on_each_member's_sign": {"agree": 10, "disagree": 0}, "on_each_pair's_order": {"agree": 44, "disagree": 1}, "mean_difference": -4.28, "mean_absolute_difference_as_percent_of_the_mean_size": 7.6, "mean_absolute_difference_in_changes_between_members_as_percent_of_their_mean_size": 6.7}, "PBEsol against HSE06": {"on_each_member's_sign": {"agree": 10, "disagree": 0}, "on_each_pair's_order": {"agree": 41, "disagree": 3, "too_close_to_tell": 1}, "mean_difference": 6.08, "mean_absolute_difference_as_percent_of_the_mean_size": 15.4, "mean_absolute_difference_in_changes_between_members_as_percent_of_their_mean_size": 25.1}}}, {"quantity": "the principal hyperfine coupling of ⁶⁷Zn, for the shell and along the axis where it's largest in HSE06, in MHz", "methods_and_checks": ["These are calculated by DFT in VASP, in HSE06, a dielectric-dependent PBE0, r²SCAN and PBEsol, all at HSE06's static structure, with no spin–orbit coupling. Even in the hybrids, a small isotropic part can be off by tens of per cent or more for that reason, as each record's tests on radicals show. Each cell has one k-point. For the same spin density a coupling goes as 1/S. Against measured couplings, HSE06's median error in size was 7% for nuclei other than transition-metal guests' own, which passed our check, and 39% for those, which missed it: d³ and d⁵ ions were too small, and the d⁷ and d⁸ ions of Co, Ni and Cu too large."], "members": [{"member": "Al_Zn, S = 1/2", "note": "on site 3 of O's 4 kinds (2 Ga and 2 Zn at a mean 2.03 Å in the crystal)", "HSE06": -17.8, "DD-PBE0": -17.9, "r²SCAN": -20.8, "PBEsol": -15.7}, {"member": "F_O, S = 1/2", "note": "on site 3 of O's 4 kinds (2 Ga and 2 Zn at a mean 2.03 Å in the crystal) and site 4 of O's 4 kinds (3 In and 1 Zn at a mean 2.12 Å in the crystal)", "HSE06": -30.7, "DD-PBE0": -30.6, "r²SCAN": -34.1, "PBEsol": -30.2}, {"member": "Ga_Zn, S = 1/2", "note": "on site 3 of O's 4 kinds (2 Ga and 2 Zn at a mean 2.03 Å in the crystal)", "HSE06": -18.6, "DD-PBE0": -18.6, "r²SCAN": -21.6, "PBEsol": -16.6}, {"member": "Li_Zn, S = 1/2", "note": "on site 3 of O's 4 kinds (2 Ga and 2 Zn at a mean 2.03 Å in the crystal); never the lowest charge", "HSE06": 16.6, "DD-PBE0": 16.7, "r²SCAN": 14.9, "PBEsol": 23.1}, {"member": "N_O, S = 1/2", "note": "on site 1 of O's 4 kinds (2 Ga and 2 Zn at a mean 1.99 Å in the crystal) and site 1 of O's 4 kinds (2 Ga and 2 Zn at a mean 1.99 Å in the crystal)", "HSE06": 23.2, "DD-PBE0": 23.3, "r²SCAN": 24.5, "PBEsol": 30.3}, {"member": "Si_Ga, S = 1/2", "note": "on site 3 of O's 4 kinds (2 Ga and 2 Zn at a mean 2.03 Å in the crystal)", "HSE06": -22.3, "DD-PBE0": -22.2, "r²SCAN": -24.8, "PBEsol": -22.6}, {"member": "Sn_Ga, S = 1/2", "note": "on site 3 of O's 4 kinds (2 Ga and 2 Zn at a mean 2.03 Å in the crystal)", "HSE06": -22.2, "DD-PBE0": -22.1, "r²SCAN": -24.6, "PBEsol": -22.2}, {"member": "W_In, S = 1/2", "note": "on site 1 of In's 2 kinds (6 O at a mean 2.19 Å in the crystal) and site 2 of O's 4 kinds (1 Ga and 3 In at a mean 2.15 Å in the crystal); its one k-point may be rough; the PAW file's error in its metal's a is large", "HSE06": 4.13, "DD-PBE0": 4.17, "r²SCAN": 4.03, "PBEsol": 1.35}, {"member": "Zn_Ga, S = 1/2", "note": "on site 1 of O's 4 kinds (2 Ga and 2 Zn at a mean 1.99 Å in the crystal); never the lowest charge", "HSE06": 19.3, "DD-PBE0": 19.4, "r²SCAN": 16.7, "PBEsol": 23.3}, {"member": "v_In, S = 1/2", "note": "on site 2 of In's 2 kinds (6 O at a mean 2.19 Å in the crystal) and site 2 of O's 4 kinds (1 Ga and 3 In at a mean 2.15 Å in the crystal)", "HSE06": 2.24, "DD-PBE0": 2.24, "r²SCAN": 3.28, "PBEsol": 5.1}], "agreement": {"margin": 1.0, "all methods": {"on_each_member's_sign": {"agree": 10, "disagree": 0}, "on_each_pair's_order": {"agree": 41, "disagree": 1, "too_close_to_tell": 3}}, "DD-PBE0 against HSE06": {"on_each_member's_sign": {"agree": 10, "disagree": 0}, "on_each_pair's_order": {"agree": 43, "disagree": 0, "too_close_to_tell": 2}, "mean_difference": 0.054, "mean_absolute_difference_as_percent_of_the_mean_size": 0.4, "mean_absolute_difference_in_changes_between_members_as_percent_of_their_mean_size": 0.3}, "r²SCAN against HSE06": {"on_each_member's_sign": {"agree": 10, "disagree": 0}, "on_each_pair's_order": {"agree": 42, "disagree": 0, "too_close_to_tell": 3}, "mean_difference": -1.64, "mean_absolute_difference_as_percent_of_the_mean_size": 11.9, "mean_absolute_difference_in_changes_between_members_as_percent_of_their_mean_size": 8.3}, "PBEsol against HSE06": {"on_each_member's_sign": {"agree": 10, "disagree": 0}, "on_each_pair's_order": {"agree": 41, "disagree": 1, "too_close_to_tell": 3}, "mean_difference": 2.2, "mean_absolute_difference_as_percent_of_the_mean_size": 15.9, "mean_absolute_difference_in_changes_between_members_as_percent_of_their_mean_size": 15.5}}}]}